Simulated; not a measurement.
{"formula": "Ba3WO6", "space_group": "P1", "property": "orbital make-up of the electronic states", "method": {"name": "r²SCAN, with Löwdin's projections of the states", "program": "our DFT code", "known_error": "In our tests on 61 crystals, our DFT code and VASP agreed within 0.05 eV on a centre and 1 point on a share nine times in ten, but another choice of orbitals often changes a share by 10 to 60% of itself, and typically moves a centre by 0.1 eV, or by 0.3 for an early metal's d and 0.7 for a metal's p."}, "notes": ["Our DFT code projects the states on free atoms' orbitals, made orthogonal by Löwdin's method, and our own script averages over energy, so counts and shares are approximate.", "A shell's centre is the mean energy of the middle 80% of its filled states, over all its element's atoms, and its marks are the means around their 10% and 90% points. Its count includes its share of the bonds, so a formally empty shell has one too.", "What a shell has below the lowest energy that is counted, as in the 2s bands of N, O and F, is left out, so its count can be short.", "Energies are from the valence-band top, and states are counted down to −12 eV, or −17 for Ba 5p. A shell may have gaps between its marks, so its centre is a mean and needn't be a level. Weight in a distant band can pull a mark far out, and the centre too.", "The shares of the highest filled and the lowest empty state are means over any states that are degenerate with them. Those within 0.3 eV can differ, since a flatter band nearby can outweigh that state.", "The rest of the states lies in shells that aren't named, such as most elements' outer s, or in no orbital, as between the atoms. Most metals' empty p shells aren't projected on, so their neighbours' counts and shares take in part of that weight.", "The empty d shell of Ba is projected on for the shares, and not for the counts.", "The d shell of Ba is wide enough to take in part of the neighbours' states, so its weight in the filled states can be too high.", "These states are calculated without spin–orbit coupling, which would split Ba 5p and W 5d.", "The remaining notes are on the crystal's structure and ground state.", "In a wide-gap oxide of Ti, V, Nb, Ta, Mo or W, the gap in r²SCAN is typically 0 to 15% below the measured edge of absorption, by our tests."], "caution": "The crystal's structure or ground state is in some doubt; see the notes after the results.", "values": {"filled_shells": {"Ba 5p": {"electrons_per_atom": 5.9, "centre_eV": -10.74, "lower_mark_eV": -11.3, "upper_mark_eV": -9.5}, "W 5d": {"electrons_per_atom": 3.1, "centre_eV": -3.74, "lower_mark_eV": -4.3, "upper_mark_eV": -3.2}, "O 2p": {"electrons_per_atom": 5.1, "centre_eV": -1.77, "lower_mark_eV": -3.9, "upper_mark_eV": -0.4}}, "shares_within_0.3_eV_of_the_valence_band_top_percent": {"O 2p": 93, "Ba 5d": 4, "the rest": 3}, "shares_within_0.3_eV_of_the_conduction_band_bottom_percent": {"W 5d": 56, "O 2p": 20, "Ba 5d": 20, "the rest": 5}, "shares_of_the_highest_filled_state_percent": {"O 2p": 93, "Ba 5d": 4, "the rest": 3}, "shares_of_the_lowest_empty_state_percent": {"W 5d": 57, "Ba 5d": 22, "O 2p": 15, "the rest": 5}}, "structure": {"cell": {"a": 10.686, "b": 10.559, "c": 10.661, "alpha": 79.94, "beta": 69.73, "gamma": 59.86}, "sites": [["Ba", "1a", 0, 0, 0], ["Ba", "1a", 0.0296, 0.0684, 0.6357], ["Ba", "1a", 0.1029, 0.3801, 0.3822], ["Ba", "1a", 0.0813, 0.7539, 0.5051], ["Ba", "1a", 0.2264, 0.661, 0.128], ["Ba", "1a", 0.2945, 0.2994, -0.0055], ["Ba", "1a", 0.3084, 0.0483, 0.81], ["Ba", "1a", 0.3664, 0.3555, 0.596], ["Ba", "1a", 0.3958, 0.0194, 0.4504], ["Ba", "1a", 0.4894, 0.6767, 0.337], ["Ba", "1a", 0.569, 0.7329, 0.9551], ["Ba", "1a", 0.6076, 0.0177, 0.1069], ["Ba", "1a", 0.6655, 0.3452, 0.8948], ["Ba", "1a", 0.7067, 0.3701, 0.5442], ["Ba", "1a", 0.7159, 0.71, 0.5921], ["Ba", "1a", 0.7731, 0.0389, 0.3665], ["Ba", "1a", 0.871, 0.3724, 0.1366], ["Ba", "1a", 0.9872, 0.6691, 0.8829], ["W", "1a", 0.0089, 0.3805, 0.7384], ["W", "1a", 0.177, 0.0303, 0.2446], ["W", "1a", 0.3447, 0.692, 0.7531], ["W", "1a", 0.5187, 0.3618, 0.2389], ["W", "1a", 0.6753, 0.0374, 0.7421], ["W", "1a", 0.8516, 0.6849, 0.2399], ["O", "1a", 0.033, 0.5156, 0.1476], ["O", "1a", 0.0581, 0.5204, 0.6236], ["O", "1a", 0.065, 0.9298, 0.2498], ["O", "1a", 0.1389, 0.1226, 0.0801], ["O", "1a", 0.1363, 0.8147, 0.7505], ["O", "1a", 0.1478, 0.359, 0.8271], ["O", "1a", 0.1919, 0.2226, 0.6127], ["O", "1a", 0.2158, 0.9288, 0.4145], ["O", "1a", 0.2963, 0.1258, 0.2348], ["O", "1a", 0.2848, 0.565, 0.8766], ["O", "1a", 0.2985, 0.8046, 0.9088], ["O", "1a", 0.3332, 0.518, 0.34], ["O", "1a", 0.3624, 0.8604, 0.1622], ["O", "1a", 0.3938, 0.5908, 0.5966], ["O", "1a", 0.4011, 0.8369, 0.6435], ["O", "1a", 0.4351, 0.3504, 0.1133], ["O", "1a", 0.4799, 0.2185, 0.3518], ["O", "1a", 0.5251, 0.0176, 0.9004], ["O", "1a", 0.5544, 0.5818, 0.7536], ["O", "1a", 0.5665, 0.5065, 0.1211], ["O", "1a", 0.5676, 0.0328, 0.6286], ["O", "1a", 0.6294, 0.3649, 0.3471], ["O", "1a", 0.553, 0.2485, 0.7533], ["O", "1a", 0.6745, 0.8529, 0.3381], ["O", "1a", 0.7185, 0.2029, 0.1367], ["O", "1a", 0.7408, 0.693, 0.1264], ["O", "1a", 0.7979, 0.8282, 0.7284], ["O", "1a", 0.7842, 0.5577, 0.3631], ["O", "1a", 0.7775, 0.0487, 0.8555], ["O", "1a", 0.8417, 0.5115, 0.8651], ["O", "1a", 0.8212, 1.0582, 0.5821], ["O", "1a", 0.8975, 0.3856, 0.6283], ["O", "1a", 0.9126, 0.8127, 0.1137], ["O", "1a", 0.9561, 0.6863, 0.3565], ["O", "1a", 1.001, 0.194, 0.3489], ["O", "1a", 0.9832, 0.2189, 0.8408]], "relaxed_in": "r²SCAN", "starting_structure": "a guess, made by putting other elements into another crystal's structure, and relaxing or resizing it with learned potentials"}, "ground_state": {"method": "r²SCAN", "program": "our DFT code", "energy_above_hull_meV_per_atom": 0, "magnetic_order": "none"}, "notes_on_the_results": {"notes": ["The highest energy at which Ba 5p holds most of the states is −9.99 eV, and the next band begins 5.55 eV above that.", "The remaining notes are on the crystal's structure and ground state.", "The crystal's relaxation moved far from the starting structure."]}, "run_times": {"this_property": ["Our DFT code, r²SCAN single point with density of states, 2 runs (60 atoms, 3×3×3 k-mesh, 294-point k-mesh for the density of states): 22 to 24 min each on 16 vCPUs (AMD EPYC).", "Of these, the runs added for the analysis of the shells (methods run: r²SCAN) used 6.4 vCPU-hours.", "Of these, the runs added for the analysis of the band edges (methods run: r²SCAN) used 6.0 vCPU-hours.", "A calculation may also rest on runs that weren't added for it."]}}